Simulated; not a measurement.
{"series": "Local modes of N_O–Y_Zr(+3) across hosts", "what_changes": "the host", "about": "These values are gathered from the members' own records, and the series may have further members that aren't given here. A pair of members is compared in the methods that have both. The methods disagree on it if two put it in opposite orders, each by more than any stated margin, and it's otherwise too close to tell if one is within that margin. Signs are counted likewise. A percentage is null where the mean size is within the margin. Agreement between methods doesn't show that they're right.", "quantities": [{"quantity": "the harmonic wavenumber of the highest local vibrational mode of the defect's light atoms and their neighbours, in cm⁻¹", "methods_and_checks": ["Plane-wave PAW DFT in VASP, by finite displacements, in cells of 64 to 224 sites. Each method relaxes the defect itself, on one fixed lattice. A mode counts as local only outside the host's phonon bands, so a defect with none may still vibrate faster than one whose mode lies in a gap between them. Another method's value is for the mode that is highest in r²SCAN, though it may not be that method's own highest. It's r²SCAN's value times their ratio, which may be from a smaller cell or fewer k-points. A small v is a vacancy. For modes of heavier atoms, r²SCAN passed a check against 45 measured lines in semiconductors, with none in an oxide. It found no mode for one. Its harmonic values of the rest were 2.0% off on average and 9% at worst, and its changes between defects in one host were 8% off, with the right sign in 269 of the 270 that were over 3%. HSE06 was about 2% off, and PBEsol and RPBE 3 to 4% too low."], "members": [{"member": "Hf₀.₅Zr₀.₅O₂ in hafnia's polar orthorhombic form, with Hf and Zr in alternate (001) planes", "note": "In r²SCAN it lies 45% above the host's phonon bands. The light atom with the largest share is N (57%), which is nearest to O at 1.34 Å and O at 1.36 Å.", "r²SCAN": 1137.0, "HSE06": 1225.0, "PBEsol": 1110.0, "RPBE": 1091.0}, {"member": "monoclinic ZrO₂", "note": "In r²SCAN it lies 39% above the host's phonon bands. The light atom with the largest share is N (61%), which is nearest to O at 1.35 Å and O at 1.37 Å.", "r²SCAN": 1122.0, "HSE06": 1195.0, "PBEsol": 1103.0, "RPBE": 1089.0}], "agreement": {"margin": 10.0, "all methods": {"on_each_member's_sign": {"agree": 2, "disagree": 0}, "on_each_pair's_order": {"agree": 0, "disagree": 0, "too_close_to_tell": 1}}, "HSE06 against r²SCAN": {"on_each_member's_sign": {"agree": 2, "disagree": 0}, "on_each_pair's_order": {"agree": 1, "disagree": 0}, "mean_difference": 80.5, "mean_absolute_difference_as_percent_of_the_mean_size": 7.1, "mean_absolute_difference_in_changes_between_members_as_percent_of_their_mean_size": 100.0}, "PBEsol against r²SCAN": {"on_each_member's_sign": {"agree": 2, "disagree": 0}, "on_each_pair's_order": {"agree": 0, "disagree": 0, "too_close_to_tell": 1}, "mean_difference": -23.0, "mean_absolute_difference_as_percent_of_the_mean_size": 2.0, "mean_absolute_difference_in_changes_between_members_as_percent_of_their_mean_size": 53.3}, "RPBE against r²SCAN": {"on_each_member's_sign": {"agree": 2, "disagree": 0}, "on_each_pair's_order": {"agree": 0, "disagree": 0, "too_close_to_tell": 1}, "mean_difference": -39.5, "mean_absolute_difference_as_percent_of_the_mean_size": 3.5, "mean_absolute_difference_in_changes_between_members_as_percent_of_their_mean_size": 86.7}}}]}